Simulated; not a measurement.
{"reaction": "Si(OCH3)4 + CH3SH → Si(OCH3)3(SCH3) + CH3OH", "what": "Protolysis in the gas: the CH3S of CH3SH takes the place of CH3O on Si, and that leaves with its H.", "about": "One reaction of two uncharged molecules in the gas. The first is a precursor for atomic layer or chemical vapour deposition, a fragment of one or the product of its earlier exchanges, and the other a co-reactant, etchant, by-product or radical that it may meet. Such reactions run where doses overlap, and are only analogues of those on a surface. The reaction was listed by rule, so the same pair may react faster in another way, and its molecules may never have been made. Each is taken as a monomer, though some, such as BH3 and many of Al's, dimerise. Formulas show which atoms are joined, and no multiple bonds.", "method": {"program": "PySCF 2.15.1, in Gaussian basis sets with density fitting. Elements beyond Kr have scalar-relativistic core potentials, and lighter ones no relativity.", "search": "The learned potential OrbMol-v2 searched each molecule's shapes, conformers and spins. It sought the path from random guesses with the bonds half made, and by drawing the free molecules together, and followed each saddle down on both sides. Isomers of one complex are taken to interconvert freely.", "structures": "The lowest few forms of each molecule and the lowest path's saddles were relaxed in ωB97X-D3(BJ), in def2-TZVP with def2-SVP on C and H. So were that path's intermediates, and the reactants' complex and the deepest one where the potential binds them by over 34 kJ/mol, in one whole spin. That functional also gave the harmonic vibrations (by finite differences), the dipoles, the Mayer bond orders and the Hirshfeld charges, whose free atoms are spherical, spin-restricted Hartree–Fock ones.", "energies": "Single points on those structures in def2-TZVPD, with no counterpoise correction. ωB97M-V is the main method, and each molecule has the spin that is lowest in it. Open shells are unrestricted, and so is a singlet saddle, pair's complex or molecule with a partly filled d shell, where ωB97X-D3(BJ) finds that lower. Those states were tested for stability only in that functional, from which the others start. The d⁰ molecules of Cr, Ru and Os were tested too, unless a doubt says otherwise, but are taken as open shells only where all four functionals prefer that by 8 kJ/mol or more, since exact exchange favours it. Other singlet molecules are restricted and untested. r²SCAN has no exact exchange, and usually puts barriers too low. Spin–orbit coupling is left out, but for the levels of free O, OH and halogen atoms, which are from separate first-order PBE0 runs in our DFT code.", "CCSD(T)": "On restricted Hartree–Fock orbitals with a frozen core, in def2-TZVPP, plus MP2's change on going to def2-QZVPP. It isn't extrapolated to a complete basis. Transition metals' outer s and p shells, and the d shells of Ga to Br and In to I, are correlated in these valence bases with no counterpoise correction, which overbinds their saddles and complexes (by up to 26 kJ/mol, or 39%, in a few tests in MP2).", "thermal_terms": "Ideal gases at 1 bar, of rigid rotors with unscaled harmonic vibrations, each in one conformer. The entropy of modes under about 100 cm⁻¹ is damped by Grimme's formula. All the methods share these terms.", "rates": "Transition-state theory from the free reactants over each saddle, with Eckart's tunnelling. That is in series with their meeting, as hard spheres 5 Å across, and with the products' parting, by detailed balance with such a meeting (or for a single product, with its falling apart at kT/h). They're forward rates, in the limit of high pressure, with any complex in a steady state. An error of 10 kJ/mol changes one eightfold at 300 °C. The shared entropies' error can be tenfold too, and isn't in the spread."}, "known_errors": ["Against measurements on small molecules, ωB97M-V missed three of our five marks. Its reaction enthalpies are off by 7 kJ/mol on average (8%) in 27 cases with no transition metal, which passed, and by 20 (24%) in 14 with one, which missed. Its 16 rates of abstraction are off threefold on average, which passed. Its 12 other rates are off twentyfold, and their changes between like cases by 106%, which missed. The worst are its only two of transition metals: Ti(NMe2)4 with NH3 is ten million times too slow, for no known reason, and Fe(CO)4 with H2, which changes spin, 20,000 times too fast. Its 20 activation energies are off by 7 kJ/mol (42%), which missed. In that order CCSD(T), which lacks that Ti case, is off by 6%, 16%, elevenfold, eightfold and 21%. Four more cases have no calculated rate. Nearly all the rates are of silanes and germanes, and none is of Mo, W, Ru, Rh or Ir, nor of an exchange between centres, a silylation, an addition to an oxo or a transfer of O.", "In 47 random cases with a rate, most of them small, a separate search from other random starts gave one over ten times higher in 1 (2%), by 300,000 times, and over ten times lower in 2.", "DFT refines only the potential's lowest saddle for a stage, unless that fails. "], "molecules": {"Si(OCH3)4": {"spin": "singlet", "reacting_bonds": ["Si–O 1.63 Å, order 1.21"], "charges_e": ["Si +0.55"], "dipole_D": 0.01, "symmetry_number": 2}, "CH3SH": {"spin": "singlet", "reacting_bonds": ["H–S 1.34 Å, order 0.98"], "dipole_D": 1.59, "symmetry_number": 1}, "Si(OCH3)3(SCH3)": {"spin": "singlet", "reacting_bonds": ["Si–S 2.11 Å, order 1.18"], "charges_e": ["Si +0.47"], "dipole_D": 0.85, "symmetry_number": 1}, "CH3OH": {"spin": "singlet", "reacting_bonds": ["H–O 0.96 Å, order 0.98"], "dipole_D": 1.78, "symmetry_number": 1}}, "reaction_enthalpy_at_298_K_kJ_mol": {"ωB97M-V": 58.3, "PW6B95-D3(BJ)": 55.2, "PBE0-D3(BJ)": 48.0, "r²SCAN-D4": 56.1, "CCSD(T)": 59.0, "range": "11.0 kJ/mol, 20% of their mean size", "signs": "agree"}, "of_which_zero_point_kJ_mol": 4.9, "reaction_entropy_at_298_K_J_mol_K": 8.4, "ωB97M-V_reaction_free_energy_at_1_bar_kJ_mol": {"100 °C": 55.1, "200 °C": 54.1, "300 °C": 53.1, "400 °C": 52.1}, "paths": [{"whole_spin": "singlet", "tries": 200, "path": "The lowest found. A lower one may exist.", "stages": [{"saddle_between": "the reactants' complex and the products' complex, by descents on the potential, whose saddle is like this one", "imaginary_mode_cm-1": "327i", "enthalpy_over_the_free_reactants_at_298_K_kJ_mol": {"ωB97M-V": 127.9, "PW6B95-D3(BJ)": 122.6, "PBE0-D3(BJ)": 114.1, "r²SCAN-D4": 114.4, "range": "13.8 kJ/mol, 12% of their mean size", "signs": "agree"}, "of_which_zero_point_kJ_mol": 4.9, "entropy_at_298_K_J_mol_K": -186.9, "parting": ["Si–O 1.79 Å, order 0.77", "H–S 1.77 Å, order 0.40"], "forming": ["Si–S 2.57 Å, order 0.61", "H–O 1.08 Å, order 0.59"], "charge_on_the_first_reactants_atoms_e": 0.06, "structure_Å": "C 0.00 0.00 0.00; H 0.48 -0.99 0.03; H 0.36 0.54 -0.89; H 0.30 0.55 0.90; O -1.41 -0.09 -0.09; Si -2.48 -1.05 0.67; O -3.85 -0.71 -0.21; C -3.92 -1.06 -1.58; H -3.14 -0.55 -2.16; H -4.91 -0.75 -1.97; H -3.82 -2.15 -1.72; O -3.29 -0.31 2.09; C -4.26 0.76 2.06; H -3.88 1.59 1.46; H -4.42 1.07 3.10; H -5.18 0.37 1.62; O -2.43 -2.68 0.46; C -1.29 -3.50 0.33; H -0.96 -3.53 -0.72; H -0.45 -3.15 0.95; H -1.56 -4.52 0.65; C -1.61 -2.69 3.55; H -1.16 -3.61 3.16; H -1.39 -2.62 4.62; H -2.70 -2.75 3.41; S -0.92 -1.25 2.70; H -2.43 -0.33 2.74"}]}], "rates": {"°C": [100, 200, 300, 400], "log10_rate_constant_cm3_per_molecule_and_s": {"ωB97M-V": [-34.0, -30.0, -27.3, -25.4], "PW6B95-D3(BJ)": [-33.2, -29.4, -26.8, -25.0], "PBE0-D3(BJ)": [-32.1, -28.4, -26.0, -24.3], "r²SCAN-D4": [-32.1, -28.5, -26.0, -24.3], "range": [1.9, 1.6, 1.3, 1.1]}, "ωB97M-V_log10_chance_per_collision": [-24.6, -20.6, -17.9, -16.1], "ωB97M-V_limited_at_300_°C_by": "a saddle", "ωB97M-V_tunnelling_factor_at_the_highest_saddle": [1.1, 1.0, 1.0, 1.0]}, "run_times": ["search over shapes, conformers and spins, with the learned potential OrbMol-v2, 4 runs (6 to 21 atoms): 12 to 131 s each on 4 vCPUs (AMD EPYC).", "ωB97X-D3(BJ) relaxations and vibrations, and single points in four functionals, in PySCF, 2 runs (21 atoms): 1,196 to 1,217 s each on 8 vCPUs (AMD EPYC).", "ωB97X-D3(BJ) relaxations and vibrations, and single points in four functionals, in PySCF, 2 runs (6 atoms): 31 to 39 s each on 4 vCPUs (AMD EPYC).", "search for a reaction's path, with the learned potential OrbMol-v2, 2 runs (27 atoms): 1,134 to 1,148 s each on 16 vCPUs (AMD EPYC).", "ωB97X-D3(BJ) saddle search and vibrations, and single points in four functionals, in PySCF (27 atoms): 2,007 s on 16 vCPUs (AMD EPYC).", "CCSD(T) in a triple-zeta basis, and MP2 in that and a quadruple-zeta one, in PySCF, 2 runs (21 atoms): 3,160 to 5,016 s each on 32 vCPUs (AMD EPYC).", "CCSD(T) in a triple-zeta basis, and MP2 in that and a quadruple-zeta one, in PySCF, 2 runs (6 atoms): 21 to 28 s each on 4 vCPUs (AMD EPYC)."]}